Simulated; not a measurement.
{"material": "P6/mmm ThNi₂(0001) on P2₁/m V₂O₅(001)", "family": "metals on semiconductors and insulators", "design": {"substrate": "V2O5", "film": "ThNi2", "fit": 1}, "method": "One abrupt interface between two stoichiometric slabs in vacuum, at 0 K, with the film strained to the substrate. Indices are on the axes of each space group's standard setting. Each crystal was relaxed beforehand in r²SCAN+rVV10 in VASP. The learned potential PET-MAD ranked its faces and endings, and with D3 chose the arrangement, and but for magnetic metals and some other magnets set the film's thinning and inner displacements and each slab's far face, which DFT holds as they are. r²SCAN+rVV10 in our DFT code (PAW, 480 eV, dipole correction) relaxed up to 6 Å on each side of the interface, and the same atoms of each slab alone, for up to three pairs of endings. The values are those of the pair with the highest work of separation less the cost of its two cuts, which is the potential's less what the bare slabs gain in DFT. Band edges are those of the unstrained bulk crystals in HSE06, plus any spin–orbit shift from r²SCAN in VASP, lined up by the atoms' potentials in each slab's middle, and followed to the interface along any field there.", "check_against_measurements": {"summary": "The barriers were compared with published measurements on 249 pairs, whatever face was measured and with a pair's two barriers related by its measured gap, and were 0.45 eV off for electrons and 0.53 for holes (root mean square), with the largest misses on wide gaps. Their differences between two substrates under one metal beat predicting none, though for electrons only narrowly without the gaps of over 5 eV, but those between two metals on one substrate didn't: they were 0.44 eV off against 0.38, though 70% of those measured at 0.2 eV or more had the right sign. The works were compared with those of 62 pairs, mostly from liquid drops on ceramics or glass and then raised by 28% (the median by which the solid metals' calculated surface energies exceed their liquids' measured surface tensions), and were 0.76 J/m² too high on average, most of all on nitrides, SiC and diamond, and their differences were worse than predicting none (1.04 against 0.54 J/m²). The dipole is unchecked. Where two metals' barriers were calculated to differ by 0.65 eV or more, the measured difference was typically a third of that, so a ranking of metals is the calculation's, and may not hold in real contacts. The 25 electron barriers that were calculated at 0.6 eV or less, with 1.5 eV or more for holes, were 0.5 eV too low on average. About a fifth of the library was added after this comparison: most of its magnets, ordered alloys and semimetals, every crystal of over 24 atoms, and those with Pr, Nd or a noble gas. Eleven electron barriers with those metals, seven of them Cr's, were then 0.77 eV off, or 0.43 without Cr on BN, which was 2.2 eV too low. Three more were stopped unfinished.", "properties": {"electron barrier": {"bar": "missed, with an error in a change of substrate of 0.63 eV, against a bar of 0.40 and 1.31 for predicting no change", "least_change_taken_as_resolved": "0.65 eV"}, "hole barrier": {"bar": "missed, with an error in a change of substrate of 0.80 eV, against a bar of 0.40 and 1.71 for predicting no change", "least_change_taken_as_resolved": "0.8 eV"}}, "failed": {"a barrier's change between two metals on one substrate": "an error of 0.44 eV, against a bar of 0.40 and 0.38 for predicting no change", "work of separation": "an error in a change of 1.04 J/m², against a bar of 0.45 and 0.54 for predicting no change"}}, "known_limit": "Against measurements of liquid metals on crystals with a gap, this method's works of separation did worse than predicting no change. They are those of ideal, clean faces, and can be many times the measured ones, above all on diamond, SiC and nitrides.", "warnings": ["Nothing tests how far the two crystals would react in time, or whether this interface could be grown. Other faces, endings or oxygen contents can give very different values."], "caution": "Some of these results are doubtful; see the notes after them.", "substrate": {"formula": "V2O5", "space_group": "P2_1/m", "lattice_lengths_A": [6.248, 3.549, 6.996], "face": "(001)", "cells_in_the_ending": 1, "outer_planes_before_relaxing": "O, VO at 1.5 Å, O₂ at 2.2 Å, V at 2.8 Å", "on_the_relaxed_bare_face": "each element's outermost atom lies at a depth of 0.0 Å for O and 1.5 Å for V", "hse06_gap_eV": 2.83, "r2scan_rvv10_gap_without_spin_orbit_coupling_eV": 1.75, "spin_orbit_coupling_included": false, "bare_ionisation_energy_eV": 9.77, "bare_electron_affinity_eV": 6.94}, "film": {"formula": "ThNi2", "space_group": "P6/mmm", "lattice_lengths_A": [4.066, 4.066, 3.759], "face": "(0001)", "cells_in_the_ending": 1, "outer_planes_before_relaxing": "Th, Ni₂ at 1.9 Å", "on_the_relaxed_bare_face": "each element's outermost atom lies at a depth of 0.0 Å for Th and 1.5 Å for Ni", "note": "The lattice lengths are the unstrained crystal's, and the bare levels the strained film's.", "bare_work_function_eV": 3.0}, "fit": "3 cells of ThNi₂(0001) on 2 of V₂O₅(001), with [01-10] along [010], in 44.4 Å² and 120 atoms; the film is strained by +2.5% and +0.8% in the plane and −2.1% along its normal", "values": {"electron_barrier_eV": 0.1, "hole_barrier_eV": 2.73, "work_of_separation_J_per_m2": 5.4, "shortest_distance_across_A": 1.98, "interface_dipole_eV": -4.03}, "standard_errors": {"electron_barrier_eV": 0.2, "hole_barrier_eV": 0.2, "interface_dipole_eV": 0.2}, "definitions": {"electron_barrier_eV": "The substrate's conduction edge less the Fermi level.", "hole_barrier_eV": "The Fermi level less the substrate's valence edge.", "work_of_separation_J_per_m2": "The energy to part the interface into two relaxed slabs, with the film still strained.", "shortest_distance_across_A": "The shortest distance between an atom of the substrate and one of the film.", "interface_dipole_eV": "How far joining raises the film's levels against the substrate's, from where a common vacuum level puts them.", "standard_errors": "Rough allowances for tied endings, a field in a slab, charge in r²SCAN's bands or a semimetal's gap on the k-mesh. They aren't statistical, and leave out the method's own error."}, "search": ["the learned potential PET-MAD, with D3's dispersion, relaxed 32 placings of 2 pairs of endings, and has a work of separation of 5.12 J/m² for this one", "V₂O₅ ends, before relaxing and in one cell of its face, in O, VO at 1.5 Å, O₂ at 2.2 Å, V at 2.8 Å", "ThNi₂ ends, before relaxing and in one cell of its face, in Th, Ni₂ at 1.9 Å"], "other_endings": [], "bonding": "shortest distance across 1.98 Å (Ni–O, the film's atom first); contacts within 1.17 times their covalent radii and 0.7 Å of both atoms' shortest: Ni–O 4.5 per nm² at 1.98–2.02 Å, Th–O 40.6 per nm² at 2.23–2.89 Å", "structure": {"cell_A": [[-7.098, 0.0, 0.0], [-3.549, -6.248, 0.0], [0.0, 0.0, 48.0]], "symbols": "O O V O O V O O V O O V O O O O V O O V O O V O O V O O O O V O O V O O V O O V O O O O V O O V O O V O O V O O O O V O O V O O V O O V O O O O V O O V O O V O O V O O Ni Ni Th Ni Ni Th Ni Ni Th Ni Ni Th Ni Ni Th Ni Ni Th Ni Ni Th Ni Ni Th Ni Ni Th Ni Ni Th Ni Ni Th Ni Ni Th", "substrate_atoms": 84, "positions_from_the_learned_potential_A": [[-4.43, -4.37, 7.05], [-4.44, -0.36, 8.43], [-4.43, -4.76, 8.55], [-6.21, -4.74, 9.16], [-4.44, -2.87, 9.29], [-4.44, -1.34, 9.85], [-6.21, -1.04, 10.31], [-4.44, -5.43, 10.79], [-6.21, -5.11, 11.24], [-6.21, -3.58, 11.77], [-4.44, -1.72, 11.94], [-6.21, -1.68, 12.54], [-6.21, -6.1, 12.67], [-4.44, -4.3, 14.04], [-6.21, -2.1, 14.05], [-4.44, -0.3, 15.42], [-4.44, -4.69, 15.56], [-6.21, -4.69, 16.16], [-4.44, -2.82, 16.32], [-4.44, -1.27, 16.85], [-6.21, -0.96, 17.32], [-4.44, -5.4, 17.76], [-6.21, -5.09, 18.23], [-6.21, -3.54, 18.77], [-4.44, -1.67, 18.92], [-6.21, -1.67, 19.52], [-6.21, -6.06, 19.66], [-4.44, -4.26, 21.04], [-6.21, -2.06, 21.05], [-4.48, -0.39, 22.5], [-4.4, -4.61, 22.54], [-6.18, -4.78, 23.24], [-4.38, -2.95, 23.5], [-4.58, -1.32, 23.95], [-6.56, -1.2, 24.29], [-4.52, -5.36, 25.56], [-6.23, -5.13, 25.03], [-6.61, -3.58, 25.72], [-4.4, -1.98, 25.98], [-6.33, -1.77, 26.18], [-6.61, -5.75, 27.47], [-6.18, -2.5, 28.09], [-7.98, -4.37, 7.05], [-0.89, -0.36, 8.43], [-7.98, -4.76, 8.55], [-9.76, -4.74, 9.16], [-7.99, -2.87, 9.29], [-0.89, -1.34, 9.85], [-2.66, -1.04, 10.31], [-7.99, -5.43, 10.79], [-9.76, -5.11, 11.24], [-2.66, -3.58, 11.77], [-7.99, -1.72, 11.94], [-2.66, -1.68, 12.54], [-9.76, -6.1, 12.67], [-7.99, -4.3, 14.04], [-2.66, -2.1, 14.05], [-0.89, -0.3, 15.42], [-7.99, -4.69, 15.56], [-9.76, -4.69, 16.16], [-7.99, -2.82, 16.32], [-0.89, -1.27, 16.85], [-2.66, -0.96, 17.32], [-7.99, -5.4, 17.76], [-9.76, -5.09, 18.23], [-2.66, -3.54, 18.77], [-7.99, -1.67, 18.92], [-2.66, -1.67, 19.52], [-9.76, -6.06, 19.66], [-7.99, -4.26, 21.04], [-2.66, -2.06, 21.05], [-0.93, -0.24, 22.1], [-8.05, -4.79, 22.5], [-9.84, -4.95, 23.28], [-8.15, -3.12, 23.31], [-0.97, -1.43, 23.24], [-2.4, -1.0, 24.28], [-7.91, -5.82, 24.94], [-9.76, -5.7, 25.15], [-2.29, -3.93, 25.86], [-1.25, -1.68, 26.78], [-2.61, -2.28, 25.61], [-5.92, -0.03, 27.07], [-3.25, -3.69, 28.32], [-6.65, -1.59, 40.95], [-5.48, -3.67, 40.95], [-7.84, -3.67, 39.32], [-6.66, -1.59, 37.4], [-5.49, -3.67, 37.4], [-7.85, -3.67, 35.63], [-6.66, -1.59, 33.79], [-5.49, -3.67, 33.79], [-7.86, -3.63, 31.93], [-6.69, -1.71, 29.84], [-5.5, -3.78, 30.4], [-8.0, -3.93, 27.86], [-6.65, -5.75, 40.95], [-1.93, -1.59, 40.95], [-4.29, -1.58, 39.32], [-6.66, -5.76, 37.4], [-1.94, -1.59, 37.4], [-4.3, -1.59, 35.63], [-6.66, -5.75, 33.79], [-1.94, -1.59, 33.79], [-4.36, -1.63, 31.99], [-6.72, -5.79, 30.37], [-1.88, -1.51, 30.3], [-4.1, -1.48, 28.28], [-3.1, -3.67, 40.95], [-9.03, -5.75, 40.95], [-4.29, -5.75, 39.32], [-3.11, -3.67, 37.4], [-9.04, -5.76, 37.4], [-4.3, -5.75, 35.63], [-3.11, -3.67, 33.79], [-9.04, -5.75, 33.79], [-4.25, -5.79, 31.95], [-3.07, -3.7, 30.25], [-9.06, -5.92, 30.3], [-4.39, -5.72, 28.05]], "relaxed_positions_A": [[-4.43, -4.37, 7.05], [-4.44, -0.36, 8.43], [-4.43, -4.76, 8.55], [-6.21, -4.74, 9.16], [-4.44, -2.87, 9.29], [-4.44, -1.34, 9.85], [-6.21, -1.04, 10.31], [-4.44, -5.43, 10.79], [-6.21, -5.11, 11.24], [-6.21, -3.58, 11.77], [-4.44, -1.72, 11.94], [-6.21, -1.68, 12.54], [-6.21, -6.1, 12.67], [-4.44, -4.3, 14.04], [-6.21, -2.1, 14.05], [-4.44, -0.3, 15.42], [-4.44, -4.69, 15.56], [-6.21, -4.69, 16.16], [-4.44, -2.82, 16.32], [-4.44, -1.27, 16.85], [-6.21, -0.96, 17.32], [-4.44, -5.4, 17.76], [-6.21, -5.09, 18.23], [-6.21, -3.54, 18.77], [-4.44, -1.67, 18.92], [-6.21, -1.67, 19.52], [-6.21, -6.06, 19.66], [-4.44, -4.26, 21.04], [-6.21, -2.06, 21.05], [-4.4, -0.39, 22.53], [-4.46, -4.62, 22.53], [-6.16, -4.81, 23.27], [-4.38, -2.99, 23.55], [-4.38, -1.23, 24.14], [-6.47, -1.1, 24.3], [-4.45, -5.24, 25.5], [-6.22, -5.03, 25.2], [-6.6, -3.41, 25.7], [-4.41, -1.85, 26.02], [-6.28, -1.57, 26.15], [-6.5, -5.68, 27.19], [-5.64, -3.08, 28.21], [-7.98, -4.37, 7.05], [-0.89, -0.36, 8.43], [-7.98, -4.76, 8.55], [-9.76, -4.74, 9.16], [-7.99, -2.87, 9.29], [-0.89, -1.34, 9.85], [-2.66, -1.04, 10.31], [-7.99, -5.43, 10.79], [-9.76, -5.11, 11.24], [-2.66, -3.58, 11.77], [-7.99, -1.72, 11.94], [-2.66, -1.68, 12.54], [-9.76, -6.1, 12.67], [-7.99, -4.3, 14.04], [-2.66, -2.1, 14.05], [-0.89, -0.3, 15.42], [-7.99, -4.69, 15.56], [-9.76, -4.69, 16.16], [-7.99, -2.82, 16.32], [-0.89, -1.27, 16.85], [-2.66, -0.96, 17.32], [-7.99, -5.4, 17.76], [-9.76, -5.09, 18.23], [-2.66, -3.54, 18.77], [-7.99, -1.67, 18.92], [-2.66, -1.67, 19.52], [-9.76, -6.06, 19.66], [-7.99, -4.26, 21.04], [-2.66, -2.06, 21.05], [-0.84, -0.21, 22.08], [-7.93, -4.88, 22.48], [-9.8, -4.81, 23.32], [-8.12, -3.14, 23.34], [-0.84, -1.38, 23.23], [-2.37, -1.16, 24.2], [-7.9, -5.68, 24.92], [-9.73, -5.65, 25.25], [-2.3, -3.72, 25.81], [-0.77, -1.51, 27.21], [-2.66, -3.05, 24.26], [-5.79, 0.11, 27.15], [-2.97, -3.52, 28.35], [-6.53, -1.4, 41.07], [-5.36, -3.49, 41.07], [-7.72, -3.48, 39.44], [-6.53, -1.41, 37.52], [-5.37, -3.49, 37.52], [-7.73, -3.48, 35.75], [-6.54, -1.4, 33.91], [-5.37, -3.49, 33.91], [-7.72, -3.48, 32.02], [-6.61, -1.24, 30.35], [-5.53, -3.38, 30.21], [-7.85, -3.76, 27.8], [-6.53, -5.57, 41.07], [-1.81, -1.4, 41.07], [-4.17, -1.4, 39.44], [-6.53, -5.57, 37.52], [-1.82, -1.41, 37.52], [-4.18, -1.4, 35.75], [-6.54, -5.57, 33.91], [-1.82, -1.4, 33.91], [-4.2, -1.46, 32.04], [-6.5, -5.58, 30.36], [-1.83, -1.35, 30.4], [-3.97, -1.42, 28.17], [-2.98, -3.49, 41.07], [-8.91, -5.57, 41.07], [-4.17, -5.57, 39.44], [-2.99, -3.49, 37.52], [-8.92, -5.57, 37.52], [-4.18, -5.57, 35.75], [-2.99, -3.48, 33.91], [-8.92, -5.57, 33.91], [-4.18, -5.49, 32.02], [-2.95, -3.52, 30.33], [-8.82, -5.62, 30.36], [-4.34, -5.43, 28.02]], "largest_force_eV_per_A": 0.078}, "notes_on_the_results": {"warnings": ["The Fermi level has reached r²SCAN's own conduction band, whose carriers hold it back, so the barriers are less sure. The edges are read just behind the relaxed atoms.", "The joined cell has rearranged, moving an atom of V in V₂O₅ by 2.7 Å, and another search could end elsewhere.", "The crystals have begun to react or mix, and the values include that. These atoms have lost at least half of their shortest bonds to their own crystal, and are bonded to the other: 2 O of V₂O₅ (from V to Th) and 2 O of V₂O₅ (from V to Ni)."]}, "run_times": ["structure search with the learned potential PET-MAD and D3 (120 atoms): 455 s on 16 vCPUs (AMD EPYC).", "r²SCAN+rVV10 potentials and edges of a bulk crystal in our DFT code (14 atoms): 6 s on 16 vCPUs (AMD EPYC).", "HSE06 band edges of a bulk crystal in our DFT code (14 atoms): 11 s on 16 vCPUs (AMD EPYC).", "r²SCAN+rVV10 relaxation of a slab in our DFT code, 3 runs (84 to 120 atoms): 74 to 2,312 s each on 16 vCPUs (AMD EPYC).", "r²SCAN+rVV10 single point of a slab in our DFT code, 2 runs (84 to 120 atoms): 84 to 415 s each on 16 vCPUs (AMD EPYC).", "r²SCAN+rVV10 relaxation of a slab in our DFT code (36 atoms): 299 s on 16 vCPUs (AMD EPYC).", "r²SCAN+rVV10 single point of a slab in our DFT code (36 atoms): 224 s on 16 vCPUs (AMD EPYC)."]}